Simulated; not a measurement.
{"material": "P4/mmm TaRu(101) on P4₁2₁2 TeO₂(101)", "family": "metals on semiconductors and insulators", "design": {"substrate": "TeO2", "film": "TaRu", "fit": 1}, "method": "One abrupt interface between two stoichiometric slabs in vacuum, at 0 K, with the film strained to the substrate. Each crystal was relaxed beforehand in r²SCAN+rVV10 in VASP. The learned potential PET-MAD ranked its faces and endings, and with D3 chose the arrangement, and but for a ferromagnet set the film's thinning and inner displacements and each slab's far face, which DFT holds as they are. r²SCAN+rVV10 in our DFT code (PAW, 480 eV, dipole correction) relaxed up to 6 Å on each side of the interface, and the same atoms of each slab alone, for up to three pairs of endings. The values are those of the pair with the highest work of separation less what its two cuts cost in the potential. Band edges are those of the unstrained bulk crystals in HSE06, plus any spin–orbit shift from r²SCAN in VASP, lined up by the atoms' potentials in each slab's middle, and followed to the interface along any field there.", "check_against_measurements": {"summary": "The barriers were compared with published measurements on 249 pairs, whatever face was measured and with a pair's two barriers related by its measured gap, and were 0.45 eV off for electrons and 0.53 for holes (root mean square), with the largest misses on wide gaps. Their differences between two substrates under one metal beat predicting none, though for electrons only narrowly without the gaps of over 5 eV, but those between two metals on one substrate didn't: they were 0.44 eV off against 0.38, though 70% of those measured at 0.2 eV or more had the right sign. The works were compared with those of 62 pairs, mostly from liquid drops on ceramics or glass and then raised by 28% (the median by which the solid metals' calculated surface energies exceed their liquids' measured surface tensions), and were 0.76 J/m² too high on average, most of all on nitrides, SiC and diamond, and their differences were worse than predicting none (1.04 against 0.54 J/m²). The dipole is unchecked. Where two metals' barriers were calculated to differ by 0.65 eV or more, the measured difference was typically a third of that, so a ranking of metals is the calculation's, and may not hold in real contacts. The 25 electron barriers that were calculated at 0.6 eV or less, with 1.5 eV or more for holes, were 0.5 eV too low on average. About a fifth of the library was added after this comparison: most of its magnets, ordered alloys and semimetals, every crystal of over 24 atoms, and those with Pr, Nd or a noble gas. Eleven electron barriers with those metals, seven of them Cr's, were then 0.77 eV off, or 0.43 without Cr on BN, which was 2.2 eV too low. Three more were stopped unfinished.", "properties": {"electron barrier": {"bar": "missed, with an error in a change of substrate of 0.63 eV, against a bar of 0.40 and 1.31 for predicting no change", "least_change_taken_as_resolved": "0.65 eV"}, "hole barrier": {"bar": "missed, with an error in a change of substrate of 0.80 eV, against a bar of 0.40 and 1.71 for predicting no change", "least_change_taken_as_resolved": "0.8 eV"}}, "failed": {"a barrier's change between two metals on one substrate": "an error of 0.44 eV, against a bar of 0.40 and 0.38 for predicting no change", "work of separation": "an error in a change of 1.04 J/m², against a bar of 0.45 and 0.54 for predicting no change"}}, "warnings": ["Nothing tests whether the two crystals would react, or whether this interface could be grown. Other faces, endings or oxygen contents can give very different values."], "caution": "Some of these results are doubtful; see the notes after them.", "substrate": {"formula": "TeO2", "space_group": "P4_12_12", "lattice_lengths_A": [4.776, 4.776, 7.6], "face": "(101)", "cells_in_the_ending": 1, "outer_planes_before_relaxing": "TeO₂, TeO at 0.9 Å, O at 1.2 Å, TeO at 1.7 Å", "hse06_gap_eV": 4.13, "spin_orbit_coupling_included": true, "bare_ionisation_energy_eV": 7.07, "bare_electron_affinity_eV": 2.94}, "film": {"formula": "TaRu", "space_group": "P4/mmm", "lattice_lengths_A": [3.042, 3.042, 3.378], "face": "(101)", "cells_in_the_ending": 1, "outer_planes_before_relaxing": "TaRu, TaRu at 2.3 Å", "bare_work_function_eV": 4.55}, "fit": "6 cells of TaRu(101) on 2 of TeO₂(101), with [10-1] along [10-1], in 85.7 Å² and 192 atoms; the film is strained by +4.7% and −1.3% in the plane and −2.2% along its normal", "values": {"electron_barrier_eV": 1.32, "hole_barrier_eV": 2.8, "work_of_separation_J_per_m2": 3.72, "shortest_distance_across_A": 1.86, "interface_dipole_eV": 0.29}, "standard_errors": {}, "definitions": {"electron_barrier_eV": "The substrate's conduction edge less the Fermi level.", "hole_barrier_eV": "The Fermi level less the substrate's valence edge.", "work_of_separation_J_per_m2": "The energy to part the interface into two relaxed slabs, with the film still strained.", "shortest_distance_across_A": "The shortest distance between an atom of the substrate and one of the film.", "interface_dipole_eV": "How far joining raises the film's levels against the substrate's, from where a common vacuum level puts them."}, "search": ["the learned potential PET-MAD, with D3's dispersion, relaxed 32 placings, and has a work of separation of 3.69 J/m² for this one", "TeO₂ ends, before relaxing and in one cell of its face, in TeO₂, TeO at 0.9 Å, O at 1.2 Å, TeO at 1.7 Å", "TaRu ends, before relaxing and in one cell of its face, in TaRu, TaRu at 2.3 Å"], "other_endings": [], "bonding": "shortest distance across 1.86 Å (Ta–O, the film's atom first); contacts within 1.17 times their covalent radii and 0.7 Å of both atoms' shortest: Ta–O 11.7 per nm² at 1.86–2.10 Å, Ru–O 3.5 per nm² at 2.06–2.13 Å, Ru–Te 3.5 per nm² at 2.63–2.73 Å, Ta–Te 1.2 per nm² at 2.66 Å", "structure": {"cell_A": [[0.0, 8.976, 0.0], [-9.552, 0.0, 0.0], [0.0, 0.0, 46.08]], "symbols": "Te O O O Te O O Te O O O Te Te O O O Te O O Te O O O Te Te O O O Te O O Te O O O Te Te O O O Te O O Te O O O Te Te O O O Te O O Te O O O Te Te O O O Te O O Te O O O Te Te O O O Te O O Te O O O Te Te O O O Te O O Te O O O Te Te O O O Te O O Te O O O Te Te O O O Te O O Te O O O Te Ta Ru Ta Ru Ta Ru Ta Ru Ta Ru Ta Ru Ta Ru Ta Ru Ta Ru Ta Ru Ta Ru Ta Ru Ta Ru Ta Ru Ta Ru Ta Ru Ta Ru Ta Ru Ta Ru Ta Ru Ta Ru Ta Ru Ta Ru Ta Ru Ta Ru Ta Ru Ta Ru Ta Ru Ta Ru Ta Ru Ta Ru Ta Ru Ta Ru Ta Ru Ta Ru Ta Ru", "substrate_atoms": 120, "positions_from_the_learned_potential_A": [[-0.04, 7.47, 6.77], [-4.05, 5.41, 6.91], [-0.91, 0.23, 6.67], [-0.75, 2.97, 7.17], [-2.1, 1.7, 7.5], [-1.4, 6.71, 7.85], [-3.74, 8.15, 8.26], [-4.61, 4.39, 8.4], [-3.21, 3.12, 8.65], [-3.16, 5.57, 9.54], [-1.66, 1.05, 9.24], [-2.5, 7.32, 9.53], [-0.09, 1.4, 10.68], [-4.12, 7.74, 10.84], [-0.65, 3.18, 10.89], [-1.15, 5.8, 11.4], [-2.28, 4.29, 11.7], [-1.23, 0.51, 11.91], [-3.62, 1.86, 12.33], [-4.67, 7.05, 12.53], [-3.54, 5.57, 12.82], [-3.04, 8.14, 13.34], [-1.73, 3.69, 13.41], [-2.5, 0.96, 13.54], [-0.11, 3.95, 14.74], [-4.12, 1.22, 14.87], [-0.66, 5.74, 14.94], [-1.16, 8.32, 15.46], [-2.28, 6.83, 15.75], [-1.23, 3.05, 15.95], [-3.62, 4.4, 16.37], [-4.67, 0.62, 16.57], [-3.54, 8.11, 16.86], [-3.04, 1.71, 17.38], [-1.73, 6.23, 17.45], [-2.5, 3.5, 17.58], [-0.11, 6.49, 18.78], [-4.12, 3.76, 18.92], [-0.66, 8.29, 18.98], [-1.16, 1.88, 19.5], [-2.28, 0.4, 19.79], [-1.23, 5.59, 19.99], [-3.62, 6.94, 20.41], [-4.64, 3.18, 20.64], [-3.57, 1.64, 20.99], [-3.06, 4.26, 21.44], [-1.65, 8.67, 21.47], [-2.43, 6.02, 21.63], [-9.54, 8.95, 22.73], [-3.4, 6.44, 23.53], [-0.87, 1.67, 23.07], [-1.06, 4.3, 23.76], [-2.32, 2.36, 24.26], [-0.73, 7.61, 23.8], [-3.45, 0.61, 24.2], [-5.05, 5.99, 24.3], [-4.01, 3.15, 26.6], [-4.41, 6.76, 27.19], [-1.41, 4.13, 27.24], [-1.34, 8.69, 26.29], [-4.82, 7.47, 6.77], [-8.83, 5.41, 6.91], [-5.68, 0.23, 6.67], [-5.52, 2.97, 7.17], [-6.88, 1.7, 7.5], [-6.18, 6.71, 7.85], [-8.52, 8.15, 8.26], [-9.38, 4.39, 8.4], [-7.99, 3.12, 8.65], [-7.93, 5.57, 9.54], [-6.44, 1.05, 9.24], [-7.28, 7.32, 9.53], [-4.87, 1.4, 10.68], [-8.89, 7.74, 10.84], [-5.42, 3.18, 10.89], [-5.92, 5.8, 11.4], [-7.05, 4.29, 11.7], [-6.01, 0.51, 11.91], [-8.4, 1.86, 12.33], [-9.44, 7.05, 12.53], [-8.32, 5.57, 12.82], [-7.82, 8.14, 13.34], [-6.51, 3.69, 13.41], [-7.27, 0.96, 13.54], [-4.88, 3.95, 14.74], [-8.9, 1.22, 14.87], [-5.43, 5.74, 14.94], [-5.93, 8.32, 15.46], [-7.05, 6.83, 15.75], [-6.01, 3.05, 15.95], [-8.4, 4.4, 16.37], [-9.44, 0.62, 16.57], [-8.32, 8.11, 16.86], [-7.82, 1.71, 17.38], [-6.51, 6.23, 17.45], [-7.27, 3.5, 17.58], [-4.88, 6.49, 18.78], [-8.9, 3.76, 18.92], [-5.43, 8.29, 18.98], [-5.93, 1.88, 19.5], [-7.05, 0.4, 19.79], [-6.01, 5.59, 19.99], [-8.4, 6.94, 20.41], [-9.45, 3.18, 20.63], [-8.32, 1.71, 20.97], [-7.84, 4.27, 21.41], [-6.48, 8.77, 21.48], [-7.2, 6.02, 21.61], [-4.65, 0.09, 22.74], [-8.01, 5.46, 24.01], [-5.6, 1.8, 23.15], [-5.6, 4.93, 22.85], [-7.26, 2.61, 23.85], [-5.72, 7.77, 23.84], [-8.07, 0.94, 24.35], [-0.01, 5.28, 24.98], [-8.96, 3.51, 25.9], [-7.69, 6.82, 27.18], [-6.38, 3.34, 25.51], [-5.95, 0.52, 26.35], [-9.24, 0.98, 39.41], [-1.28, 7.72, 39.22], [-9.24, 7.71, 37.21], [-1.29, 0.98, 37.17], [-9.24, 0.94, 34.96], [-1.28, 7.67, 34.96], [-9.24, 7.66, 32.78], [-1.28, 0.92, 32.78], [-9.23, 0.97, 30.47], [-1.24, 7.71, 30.62], [-9.18, 7.64, 28.2], [-1.3, 1.03, 28.58], [-9.24, 5.46, 39.41], [-1.28, 3.23, 39.22], [-9.24, 3.22, 37.21], [-1.29, 5.47, 37.17], [-9.24, 5.42, 34.96], [-1.28, 3.18, 34.96], [-9.24, 3.16, 32.77], [-1.28, 5.42, 32.76], [-9.23, 5.38, 30.5], [-1.28, 3.19, 30.63], [-9.17, 3.23, 27.78], [-1.24, 5.64, 28.6], [-2.87, 0.98, 39.41], [-4.46, 7.72, 39.22], [-2.88, 7.71, 37.21], [-4.47, 0.98, 37.17], [-2.88, 0.94, 34.96], [-4.47, 7.67, 34.96], [-2.87, 7.64, 32.78], [-4.47, 0.93, 32.78], [-2.87, 0.92, 30.53], [-4.46, 7.64, 30.64], [-2.98, 7.64, 28.25], [-4.56, 0.83, 28.65], [-2.87, 5.46, 39.41], [-4.46, 3.23, 39.22], [-2.88, 3.22, 37.21], [-4.47, 5.47, 37.17], [-2.88, 5.42, 34.96], [-4.47, 3.18, 34.96], [-2.88, 3.17, 32.76], [-4.47, 5.4, 32.77], [-2.88, 5.41, 30.48], [-4.45, 3.12, 30.58], [-2.88, 3.17, 28.08], [-4.6, 5.25, 28.63], [-6.05, 0.98, 39.41], [-7.65, 7.72, 39.22], [-6.06, 7.71, 37.21], [-7.66, 0.98, 37.17], [-6.06, 0.94, 34.96], [-7.65, 7.67, 34.96], [-6.06, 7.65, 32.79], [-7.67, 0.91, 32.78], [-6.09, 0.94, 30.55], [-7.62, 7.66, 30.55], [-6.06, 7.52, 28.16], [-7.58, 1.04, 28.51], [-6.05, 5.46, 39.41], [-7.65, 3.23, 39.22], [-6.06, 3.22, 37.21], [-7.66, 5.47, 37.17], [-6.06, 5.42, 34.96], [-7.65, 3.18, 34.96], [-6.07, 3.17, 32.77], [-7.67, 5.43, 32.77], [-6.07, 5.35, 30.54], [-7.65, 3.14, 30.62], [-5.93, 3.1, 27.37], [-7.63, 5.15, 28.55]], "relaxed_positions_A": [[-0.04, 7.47, 6.77], [-4.05, 5.41, 6.91], [-0.91, 0.23, 6.67], [-0.75, 2.97, 7.17], [-2.1, 1.7, 7.5], [-1.4, 6.71, 7.85], [-3.74, 8.15, 8.26], [-4.61, 4.39, 8.4], [-3.21, 3.12, 8.65], [-3.16, 5.57, 9.54], [-1.66, 1.05, 9.24], [-2.5, 7.32, 9.53], [-0.09, 1.4, 10.68], [-4.12, 7.74, 10.84], [-0.65, 3.18, 10.89], [-1.15, 5.8, 11.4], [-2.28, 4.29, 11.7], [-1.23, 0.51, 11.91], [-3.62, 1.86, 12.33], [-4.67, 7.05, 12.53], [-3.54, 5.57, 12.82], [-3.04, 8.14, 13.34], [-1.73, 3.69, 13.41], [-2.5, 0.96, 13.54], [-0.11, 3.95, 14.74], [-4.12, 1.22, 14.87], [-0.66, 5.74, 14.94], [-1.16, 8.32, 15.46], [-2.28, 6.83, 15.75], [-1.23, 3.05, 15.95], [-3.62, 4.4, 16.37], [-4.67, 0.62, 16.57], [-3.54, 8.11, 16.86], [-3.04, 1.71, 17.38], [-1.73, 6.23, 17.45], [-2.5, 3.5, 17.58], [-0.11, 6.49, 18.78], [-4.12, 3.76, 18.92], [-0.66, 8.29, 18.98], [-1.16, 1.88, 19.5], [-2.28, 0.4, 19.79], [-1.23, 5.59, 19.99], [-3.62, 6.94, 20.41], [-4.63, 3.19, 20.65], [-3.53, 1.67, 20.97], [-3.06, 4.28, 21.4], [-1.67, 8.65, 21.45], [-2.42, 6.03, 21.63], [-9.55, 9.01, 22.69], [-3.4, 6.4, 23.52], [-0.99, 1.68, 22.95], [-0.92, 4.34, 23.68], [-2.36, 2.37, 24.21], [-0.59, 7.7, 23.81], [-3.43, 0.61, 24.18], [-5.05, 5.99, 24.28], [-3.99, 2.92, 26.58], [-4.47, 6.74, 27.22], [-1.43, 4.11, 27.22], [-1.33, 8.75, 26.3], [-4.82, 7.47, 6.77], [-8.83, 5.41, 6.91], [-5.68, 0.23, 6.67], [-5.52, 2.97, 7.17], [-6.88, 1.7, 7.5], [-6.18, 6.71, 7.85], [-8.52, 8.15, 8.26], [-9.38, 4.39, 8.4], [-7.99, 3.12, 8.65], [-7.93, 5.57, 9.54], [-6.44, 1.05, 9.24], [-7.28, 7.32, 9.53], [-4.87, 1.4, 10.68], [-8.89, 7.74, 10.84], [-5.42, 3.18, 10.89], [-5.92, 5.8, 11.4], [-7.05, 4.29, 11.7], [-6.01, 0.51, 11.91], [-8.4, 1.86, 12.33], [-9.44, 7.05, 12.53], [-8.32, 5.57, 12.82], [-7.82, 8.14, 13.34], [-6.51, 3.69, 13.41], [-7.27, 0.96, 13.54], [-4.88, 3.95, 14.74], [-8.9, 1.22, 14.87], [-5.43, 5.74, 14.94], [-5.93, 8.32, 15.46], [-7.05, 6.83, 15.75], [-6.01, 3.05, 15.95], [-8.4, 4.4, 16.37], [-9.44, 0.62, 16.57], [-8.32, 8.11, 16.86], [-7.82, 1.71, 17.38], [-6.51, 6.23, 17.45], [-7.27, 3.5, 17.58], [-4.88, 6.49, 18.78], [-8.9, 3.76, 18.92], [-5.43, 8.29, 18.98], [-5.93, 1.88, 19.5], [-7.05, 0.4, 19.79], [-6.01, 5.59, 19.99], [-8.4, 6.94, 20.41], [-9.46, 3.2, 20.63], [-8.31, 1.75, 20.95], [-7.87, 4.31, 21.38], [-6.49, 8.79, 21.48], [-7.19, 6.03, 21.6], [-4.67, 0.12, 22.76], [-7.91, 5.51, 24.08], [-5.61, 1.78, 23.15], [-5.59, 4.97, 22.82], [-7.22, 2.67, 23.87], [-5.7, 7.79, 23.85], [-8.12, 1.09, 24.26], [0.03, 5.28, 24.96], [-8.92, 3.57, 25.92], [-7.74, 6.75, 27.23], [-6.33, 3.31, 25.48], [-6.2, 0.39, 26.36], [-9.28, 0.93, 39.41], [-1.32, 7.67, 39.22], [-9.29, 7.66, 37.21], [-1.33, 0.93, 37.17], [-9.29, 0.89, 34.97], [-1.33, 7.62, 34.97], [-9.29, 7.6, 32.76], [-1.33, 0.87, 32.77], [-9.3, 0.9, 30.5], [-1.32, 7.65, 30.63], [-9.22, 7.6, 28.19], [-1.3, 1.09, 28.58], [-9.28, 5.42, 39.41], [-1.32, 3.18, 39.22], [-9.29, 3.17, 37.21], [-1.33, 5.42, 37.17], [-9.29, 5.38, 34.97], [-1.33, 3.13, 34.97], [-9.28, 3.13, 32.75], [-1.33, 5.38, 32.78], [-9.27, 5.34, 30.48], [-1.32, 3.16, 30.64], [-9.18, 3.19, 27.78], [-1.33, 5.62, 28.61], [-2.91, 0.93, 39.41], [-4.51, 7.67, 39.22], [-2.92, 7.66, 37.21], [-4.51, 0.93, 37.17], [-2.92, 0.89, 34.97], [-4.51, 7.62, 34.97], [-2.92, 7.61, 32.77], [-4.49, 0.88, 32.78], [-2.92, 0.89, 30.47], [-4.51, 7.61, 30.62], [-2.98, 7.6, 28.18], [-4.71, 0.8, 28.62], [-2.91, 5.42, 39.41], [-4.51, 3.18, 39.22], [-2.92, 3.17, 37.21], [-4.51, 5.42, 37.17], [-2.92, 5.38, 34.97], [-4.51, 3.13, 34.97], [-2.93, 3.12, 32.74], [-4.52, 5.35, 32.76], [-2.93, 5.36, 30.51], [-4.49, 3.08, 30.62], [-2.87, 3.14, 28.05], [-4.59, 5.14, 28.62], [-6.1, 0.93, 39.41], [-7.69, 7.67, 39.22], [-6.1, 7.66, 37.21], [-7.7, 0.93, 37.17], [-6.1, 0.89, 34.97], [-7.7, 7.62, 34.97], [-6.1, 7.62, 32.78], [-7.73, 0.87, 32.8], [-6.14, 0.91, 30.56], [-7.68, 7.64, 30.58], [-6.09, 7.46, 28.22], [-7.65, 1.02, 28.53], [-6.1, 5.42, 39.41], [-7.69, 3.18, 39.22], [-6.1, 3.17, 37.21], [-7.7, 5.42, 37.17], [-6.1, 5.38, 34.97], [-7.7, 3.13, 34.97], [-6.11, 3.12, 32.76], [-7.71, 5.38, 32.76], [-6.12, 5.32, 30.53], [-7.71, 3.09, 30.65], [-5.87, 3.03, 27.37], [-7.66, 5.1, 28.57]], "largest_force_eV_per_A": 0.057}, "notes_on_the_results": {"known_limit": "The crystals have begun to react or mix, which the values include, where atoms have lost at least half of their shortest bonds to their own crystal and are bonded to the other: 5 O of TeO₂ (from Te to Ta), 1 Te of TeO₂ (from O to Ru) and 1 Te of TeO₂ (from O to Ta). Against measurements of liquid metals on crystals with a gap, this method's works of separation did worse than predicting no change. They are those of ideal, clean faces, and can be many times the measured ones, above all on diamond, SiC and nitrides.", "warnings": ["The interface has rearranged, moving an atom of O in TeO₂ by 2.5 Å. The work includes that, and another search could end elsewhere."]}, "run_times": ["structure search with the learned potential PET-MAD and D3 (192 atoms): 473 s on 16 vCPUs (Intel Xeon).", "r²SCAN+rVV10 potentials and edges of a bulk crystal in our DFT code (12 atoms): 5 s on 16 vCPUs (AMD EPYC).", "HSE06 band edges of a bulk crystal in our DFT code (12 atoms): 10 s on 16 vCPUs (AMD EPYC).", "r²SCAN+rVV10 relaxation of a slab in our DFT code, 3 runs (72 to 192 atoms): 60 to 540 s each on 16 vCPUs (AMD EPYC).", "r²SCAN+rVV10 single point of a slab in our DFT code (192 atoms): 337 s on 60 vCPUs (AMD EPYC).", "r²SCAN+rVV10 single point of a slab in our DFT code, 2 runs (72 to 120 atoms): 91 to 112 s each on 16 vCPUs (AMD EPYC, Intel Xeon)."]}